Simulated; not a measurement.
{"formula": "Cs6InP3", "space_group": "P2_1/m", "property": "Bader charges", "method": {"name": "r²SCAN+rVV10, with Bader's analysis of the density", "program": "our DFT code", "known_error": "In our tests on over 100 crystals, our DFT code's and VASP's mean charges of an element differed by 0.01 e in the median, and by about 0.3 e at most, in perchlorates, where our DFT code's match a calculation with all the electrons."}, "notes": ["Sites are numbered by element in the order of the structure's list, and are given only where an element's atoms differ by 0.05 e or more.", "A Bader charge is not an oxidation state: in a salt it's usually smaller, and in an alloy it also counts how the atoms share the space.", "Our own script averages the atoms' charges, and gives any maximum of the density on a bond between two like atoms of a non-metal or metalloid to those atoms.", "The remaining notes are on the crystal's structure and ground state.", "The gap in r²SCAN+rVV10 is typically 20 to 30% too narrow, by our tests."], "values": {"mean_charges_e": {"Cs": 0.68, "In": 0.54, "P": -1.53}, "charges_of_unlike_sites_e": {"P1": -1.51, "P2": -1.56, "P3": -1.53}, "mean_basin_volumes_Å3": {"Cs": 36.5, "In": 25.7, "P": 41.6}}, "structure": {"cell": {"a": 10.2, "b": 6.23, "c": 11.86, "beta": 101.48}, "sites": [["Cs", "2e", 0.0388, 0.25, 0.0744], ["Cs", "2e", 0.0565, 0.25, 0.4545], ["Cs", "2e", 0.3717, 0.25, 0.9849], ["Cs", "2e", 0.3866, 0.25, 0.3254], ["Cs", "2e", 0.4062, 0.25, 0.6389], ["Cs", "2e", 0.7461, 0.25, 0.217], ["In", "2e", 0.8291, 0.25, 0.7228], ["P", "2e", 0.0801, 0.25, 0.7709], ["P", "2e", 0.6902, 0.25, 0.88], ["P", "2e", 0.7106, 0.25, 0.5142]], "relaxed_in": "r²SCAN+rVV10", "starting_structure": "a guess, made by putting other elements into another crystal's structure, and relaxing or resizing it with learned potentials"}, "ground_state": {"method": "r²SCAN+rVV10", "program": "our DFT code", "energy_above_hull_meV_per_atom": 0, "magnetic_order": "none"}, "run_times": {"this_property": ["Our DFT code, r²SCAN+rVV10 single point with Bader charges (20 atoms, 60 k-points): 31 s on 16 vCPUs (Intel Xeon)."]}}